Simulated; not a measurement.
{"formula": "K2Cu2TiTe4", "space_group": "C222", "property": "orbital make-up of the electronic states", "method": {"name": "r²SCAN+rVV10, with Löwdin's projections of the states", "program": "our DFT code", "known_error": "In our tests on 61 crystals, our DFT code and VASP agreed within 0.05 eV on a centre and 1 point on a share nine times in ten, but another choice of orbitals often changes a share by 10 to 60% of itself, and typically moves a centre by 0.1 eV, or by 0.3 for an early metal's d and 0.7 for a metal's p."}, "notes": ["Our DFT code projects the states on free atoms' orbitals, made orthogonal by Löwdin's method, and our own script averages over energy, so counts and shares are approximate.", "A shell's centre is the mean energy of the middle 80% of its filled states, over all its element's atoms, and its marks are the means around their 10% and 90% points. Its count includes its share of the bonds, so a formally empty shell has one too.", "Energies are from the valence-band top, and states are counted down to −12 eV, or −17 for K 3p, Ti 3d, Te 5s and Te 5p. A shell may have gaps between its marks, so its centre is a mean and needn't be a level. Weight in a distant band can pull a mark far out, and the centre too.", "The shares of the highest filled and the lowest empty state are means over any states that are degenerate with them. Those within 0.3 eV can differ, since a flatter band nearby can outweigh that state.", "The rest of the states lies in shells that aren't named, such as most elements' outer s, or in no orbital, as between the atoms. Most metals' empty p shells aren't projected on, so their neighbours' counts and shares take in part of that weight.", "These states are calculated without spin–orbit coupling, which would split Te 5p.", "The remaining notes are on the crystal's structure and ground state.", "r²SCAN+rVV10 puts Cu's and Ag's filled d levels too high, so such a compound's gap is typically 0.6 to 1.1 eV too narrow, and can close."], "values": {"filled_shells": {"K 3p": {"electrons_per_atom": 6.0, "centre_eV": -14.61, "lower_mark_eV": -14.7, "upper_mark_eV": -14.6}, "Cu 3d": {"electrons_per_atom": 9.8, "centre_eV": -2.45, "lower_mark_eV": -3.5, "upper_mark_eV": -1.2}, "Ti 3d": {"electrons_per_atom": 2.9, "centre_eV": -2.03, "lower_mark_eV": -5.2, "upper_mark_eV": -0.7}, "Te 5s": {"electrons_per_atom": 1.8, "centre_eV": -11.14, "lower_mark_eV": -11.6, "upper_mark_eV": -8.9}, "Te 5p": {"electrons_per_atom": 4.8, "centre_eV": -2.67, "lower_mark_eV": -4.4, "upper_mark_eV": -0.8}}, "shares_within_0.3_eV_of_the_valence_band_top_percent": {"Te 5p": 74, "Cu 3d": 18, "Ti 3d": 5, "the rest": 3}, "shares_within_0.3_eV_of_the_conduction_band_bottom_percent": {"Ti 3d": 69, "Te 5p": 14, "Cu 3d": 2, "Te 5s": 1, "the rest": 13}, "shares_of_the_highest_filled_state_percent": {"Te 5p": 84, "Cu 3d": 14, "the rest": 2}, "shares_of_the_lowest_empty_state_percent": {"Ti 3d": 64, "Te 5p": 12, "Te 5s": 1, "the rest": 23}}, "structure": {"cell": {"a": 6.034, "b": 14.208, "c": 6.029}, "sites": [["K", "4k", 0.25, 0.25, 0.2474], ["Cu", "2a", 0, 0, 0], ["Cu", "2c", 0.5, 0, 0.5], ["Ti", "2b", 0, 0.5, 0], ["Te", "8l", 0.2516, 0.395, 0.7485]], "relaxed_in": "r²SCAN+rVV10", "starting_structure": "a guess, made by putting other elements into another crystal's structure, and relaxing or resizing it with learned potentials"}, "ground_state": {"method": "r²SCAN+rVV10", "program": "our DFT code", "energy_above_hull_meV_per_atom": 0, "magnetic_order": "none"}, "notes_on_the_results": {"notes": ["The highest energy at which K 3p holds most of the states is −14.51 eV, and the next band begins 2.45 eV above that."]}, "run_times": {"this_property": ["Our DFT code, r²SCAN+rVV10 single point with density of states (9 atoms, 100 k-points, 900-point k-mesh for the density of states): 56 s on 16 vCPUs (Intel Xeon)."]}}